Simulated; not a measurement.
{"series": "Wet etching by ClO⁻, as an oxidant, with 3 further water molecules: M–H with three M′H₃ groups", "what_changes": "the elements M and M′", "about": "These values are gathered from the members' own records, and the series may have further members that aren't given here. A pair of members is compared in the methods that have both. The methods disagree on it if two put it in opposite orders, each by more than any stated margin, and it's otherwise too close to tell if one is within that margin. Signs are counted likewise. A percentage is null where the mean size is within the margin. Agreement between methods doesn't show that they're right.", "quantities": [{"quantity": "the free-energy barrier at 25 °C, in kJ/mol, as the largest rise from the separate reactants, their complex or an intermediate", "methods_and_checks": ["Each cluster is a free molecule, whose name gives the bond that breaks after a dash, or as atoms 1 and 2 of its SMILES, and one step's rate isn't a film's etch rate. The functionals' values are def2-TZVPD single points by PySCF 2.15.1, in SMD water unless another continuum is named, on B3LYP-D4's structures, which a learned potential proposed, and with B3LYP-D4's vibrations. Any CCSD(T) is Psi4 1.11's DLPNO, with MP2's correction to the basis limit and ωB97M-V's solvation. The separate reactants are the cluster alone, and the etchant with its waters, each at 1 mol/L but for water, which is pure. Every method's barrier is along the path whose top is the lowest found by ωB97M-V, though it may start from a minimum beside that path, and every method's highest free energy is on that same path, which needn't be the lowest by the other methods. These calculations missed their check against measurements. ωB97M-V's barriers are 13 kJ/mol (17%) off on average for molecules in water, and order 49 of 53 clearly different pairs rightly, but its differences are about as far off as the measured ones are large. Against films' etch rates it's 27 kJ/mol (30%) off for Si, Ge and their compounds, and 44 (54%) too low for metals' oxides. It orders only 24 of 35 clear pairs of films rightly, and wrongly makes nitride faster than silica in dilute HF, and Ge slower than Si in H₂O₂.", "The products' complex is the lowest oxidised form that was found, which may lie further steps beyond the last saddle.", "The search sought only the transfer of the oxidant's O, and not of its Cl, which may be much faster."], "members": [{"member": "Si(SiH₃)₃–H", "note": "Oxidation in several steps.", "ωB97M-V": 98.1, "PBE0-D3(BJ)": 78.4, "LC-ωPBE-D3(BJ)": 124.6, "CCSD(T)": 92.5, "ωB97M-V in C-PCM": 96.7}, {"member": "Si(GeH₃)₃–H", "note": "Oxidation in several steps.", "ωB97M-V": 100.2, "PBE0-D3(BJ)": 79.1, "r²SCAN-D4": 50.8, "LC-ωPBE-D3(BJ)": 128.1, "ωB97M-V in C-PCM": 92.3}, {"member": "Ge(SiH₃)₃–H", "note": "Oxidation in one step. Its record lists a doubt.", "ωB97M-V": 113.1, "PBE0-D3(BJ)": 87.7, "r²SCAN-D4": 60.7, "LC-ωPBE-D3(BJ)": 135.6, "ωB97M-V in C-PCM": 118.8}, {"member": "Ge(GeH₃)₃–H", "note": "Oxidation in one step. Its record lists a doubt.", "ωB97M-V": 108.9, "PBE0-D3(BJ)": 84.4, "r²SCAN-D4": 58.5, "LC-ωPBE-D3(BJ)": 130.0, "ωB97M-V in C-PCM": 115.6}]}, {"quantity": "the path's highest free energy above the separate reactants at 25 °C, in kJ/mol", "methods_and_checks": ["Each cluster is a free molecule, whose name gives the bond that breaks after a dash, or as atoms 1 and 2 of its SMILES, and one step's rate isn't a film's etch rate. The functionals' values are def2-TZVPD single points by PySCF 2.15.1, in SMD water unless another continuum is named, on B3LYP-D4's structures, which a learned potential proposed, and with B3LYP-D4's vibrations. Any CCSD(T) is Psi4 1.11's DLPNO, with MP2's correction to the basis limit and ωB97M-V's solvation. The separate reactants are the cluster alone, and the etchant with its waters, each at 1 mol/L but for water, which is pure. Every method's barrier is along the path whose top is the lowest found by ωB97M-V, though it may start from a minimum beside that path, and every method's highest free energy is on that same path, which needn't be the lowest by the other methods. These calculations missed their check against measurements. ωB97M-V's barriers are 13 kJ/mol (17%) off on average for molecules in water, and order 49 of 53 clearly different pairs rightly, but its differences are about as far off as the measured ones are large. Against films' etch rates it's 27 kJ/mol (30%) off for Si, Ge and their compounds, and 44 (54%) too low for metals' oxides. It orders only 24 of 35 clear pairs of films rightly, and wrongly makes nitride faster than silica in dilute HF, and Ge slower than Si in H₂O₂.", "The products' complex is the lowest oxidised form that was found, which may lie further steps beyond the last saddle.", "The search sought only the transfer of the oxidant's O, and not of its Cl, which may be much faster."], "members": [{"member": "Si(SiH₃)₃–H", "ωB97M-V": 98.1, "PBE0-D3(BJ)": 78.4, "LC-ωPBE-D3(BJ)": 124.6, "CCSD(T)": 92.5, "ωB97M-V in C-PCM": 96.7}, {"member": "Si(GeH₃)₃–H", "ωB97M-V": 100.2, "PBE0-D3(BJ)": 79.1, "r²SCAN-D4": 50.8, "LC-ωPBE-D3(BJ)": 128.1, "ωB97M-V in C-PCM": 92.3}, {"member": "Ge(SiH₃)₃–H", "ωB97M-V": 113.1, "PBE0-D3(BJ)": 87.7, "r²SCAN-D4": 60.7, "LC-ωPBE-D3(BJ)": 135.6, "ωB97M-V in C-PCM": 118.8}, {"member": "Ge(GeH₃)₃–H", "ωB97M-V": 108.9, "PBE0-D3(BJ)": 84.4, "r²SCAN-D4": 58.5, "LC-ωPBE-D3(BJ)": 130.0, "ωB97M-V in C-PCM": 115.6}]}]}